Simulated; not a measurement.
{"material": "P-1 HfZrO₄(001) [baddeleyite (001)] on I-42m Cu₂ZnGeS₄(001)", "family": "junctions of semiconductors and insulators", "design": {"substrate": "Cu2ZnGeS4", "film": "HfZrO4", "fit": 1}, "method": "One abrupt interface between two stoichiometric slabs in vacuum, at 0 K, with the film strained to the substrate. Indices are on the axes of each space group's standard setting. Each crystal was relaxed beforehand in r²SCAN+rVV10 in VASP. The learned potential PET-MAD ranked its faces and endings, and with D3 chose the arrangement, and but for magnetic metals and some other magnets set the film's thinning and inner displacements and each slab's far face, which DFT holds as they are. r²SCAN+rVV10 in our DFT code (PAW, 480 eV, dipole correction) relaxed up to 6 Å on each side of the interface, and the same atoms of each slab alone, for up to three pairs of endings. The values are those of the pair with the highest work of separation less the cost of its two cuts, which is the potential's less what the bare slabs gain in DFT. Band edges are those of the unstrained bulk crystals in HSE06, plus any spin–orbit shift from r²SCAN in VASP, lined up by the atoms' potentials in each slab's middle, and followed to the interface along any field there.", "check_against_measurements": {"summary": "The valence offsets were compared with published measurements on 103 pairs, whatever face was measured, and the conduction offsets on 40, many of them derived from measured gaps. They were 0.91 and 0.93 eV off (root mean square). Half of the valence offsets were within 0.38 eV, but 19 missed by over 1 eV, and the worst by 3.9 eV. Sorted afterwards, those with a face that is said to be made neutral by a partly filled plane, or with a warning of a field, did no better than predicting no change, and those with a gap of over 6 eV were about 1.2 eV off. The work and the dipole are unchecked. About a fifth of the library was added after this comparison: most of its magnets, ordered alloys and semimetals, every crystal of over 24 atoms, and those with Pr, Nd or a noble gas.", "properties": {"valence offset": {"bar": "missed, with a mean error in a change of 0.92 eV, against a bar of 0.35 and 1.76 for predicting no change", "least_change_taken_as_resolved": "0.95 eV"}, "conduction offset": {"bar": "missed, with a mean error in a change of 0.70 eV, against a bar of 0.35 and 1.42 for predicting no change", "least_change_taken_as_resolved": "0.95 eV"}}}, "warnings": ["HfZrO₄ is a small ordered cell, which stands for a crystal whose mixed atoms are usually disordered. Its gap and band edges may differ from a random one's by a few tenths of an eV.", "Nothing tests how far the two crystals would react in time, or whether this interface could be grown. Other faces, endings or oxygen contents can give very different values."], "caution": "Some of these results are doubtful; see the notes after them.", "substrate": {"formula": "Cu2ZnGeS4", "space_group": "I-42m", "lattice_lengths_A": [5.262, 5.262, 10.58], "face": "(001)", "cells_in_the_ending": 1, "outer_planes_before_relaxing": "Cu, S₂ at 1.3 Å, ZnGe at 2.6 Å (the cut goes through a plane of Cu₂, and leaves it partly filled, with Cu)", "on_the_relaxed_bare_face": "each element's outermost atom lies at a depth of 0.0 Å for Cu, 0.3 Å for S, 1.6 Å for Zn and 1.7 Å for Ge", "hse06_gap_eV": 1.66, "r2scan_rvv10_gap_without_spin_orbit_coupling_eV": 0.8, "spin_orbit_coupling_included": true, "bare_ionisation_energy_eV": 5.42, "bare_electron_affinity_eV": 3.75}, "film": {"formula": "HfZrO4", "space_group": "P-1", "lattice_lengths_A": [5.118, 5.194, 5.295], "face": "(001)", "cells_in_the_ending": 1, "outer_planes_before_relaxing": "O, ZrO at 0.8 Å, HfO at 1.6 Å, O₂ at 2.5 Å (the cut goes through a plane of O₂, and leaves it partly filled, with O)", "on_the_relaxed_bare_face": "each element's outermost atom lies at a depth of 0.0 Å for O, 0.9 Å for Zr and 1.2 Å for Hf", "note": "The lattice lengths are the unstrained crystal's, and the bare levels the strained film's.", "hse06_gap_eV": 5.37, "r2scan_rvv10_gap_without_spin_orbit_coupling_eV": 4.29, "spin_orbit_coupling_included": true, "bare_ionisation_energy_eV": 8.27, "bare_electron_affinity_eV": 2.91}, "fit": "1 cell of HfZrO₄(001) on 1 of Cu₂ZnGeS₄(001), with [010] along [100], in 27.7 Å² and 88 atoms; the film is strained by +2.8% and +1.3% in the plane and −2.0% along its normal", "values": {"valence_offset_eV": -3.03, "conduction_offset_eV": 0.67, "work_of_separation_J_per_m2": 1.11, "shortest_distance_across_A": 1.97, "interface_dipole_eV": -0.17, "alignment": "straddling (type I), with the lower conduction edge in Cu₂ZnGeS₄ and the higher valence edge in Cu₂ZnGeS₄"}, "standard_errors": {}, "definitions": {"valence_offset_eV": "The film's valence edge less the substrate's.", "conduction_offset_eV": "The film's conduction edge less the substrate's.", "work_of_separation_J_per_m2": "The energy to part the interface into two relaxed slabs, with the film still strained.", "shortest_distance_across_A": "The shortest distance between an atom of the substrate and one of the film.", "interface_dipole_eV": "How far joining raises the film's levels against the substrate's, from where a common vacuum level puts them."}, "search": ["the learned potential PET-MAD, with D3's dispersion, relaxed 64 placings of 2 pairs of endings, and has a work of separation of 1.14 J/m² for this one", "Cu₂ZnGeS₄ ends, before relaxing and in one cell of its face, in Cu, S₂ at 1.3 Å, ZnGe at 2.6 Å (the cut goes through a plane of Cu₂, and leaves it partly filled, with Cu)", "HfZrO₄ ends, before relaxing and in one cell of its face, in O, ZrO at 0.8 Å, HfO at 1.6 Å, O₂ at 2.5 Å (the cut goes through a plane of O₂, and leaves it partly filled, with O)", "HfZrO₄'s indices are on its ordered cell's axes, and its (001) is the (001) face of its parent baddeleyite"], "other_endings": ["in the same DFT with HfZrO₄ ending in O, HfO at 0.8 Å, ZrO at 1.5 Å, O₂ at 2.5 Å (the cut goes through a plane of O₂, and leaves it partly filled, with O), which ranks 0.04 J/m² behind: valence offset −3.04 eV, conduction offset +0.66 eV, dipole −0.13 eV and work of separation 1.10 J/m², with a bare ionisation energy of 8.33 eV for HfZrO₄ and O–Cu nearest across (its joined cell's furthest atom, of Cu, moved 0.49 Å)"], "bonding": "shortest distance across 1.97 Å (O–Cu, the film's atom first); contacts within 1.17 times their covalent radii and 0.7 Å of both atoms' shortest: O–Cu 7.2 per nm² at 1.97–2.18 Å, Zr–S 7.2 per nm² at 3.12–3.16 Å", "structure": {"cell_A": [[5.262, 0.0, 0.0], [0.0, 5.262, 0.0], [0.0, 0.0, 60.48]], "symbols": "Cu S S Zn Ge S S Cu Cu S S Zn Ge S S Cu Cu S S Zn Ge S S Cu Cu S S Zn Ge S S Cu Cu S S Zn Ge S S Cu O O Zr Hf O O O O Hf Zr O O O O Zr Hf O O O O Hf Zr O O O O Zr Hf O O O O Hf Zr O O O O Zr Hf O O O O Hf Zr O O", "substrate_atoms": 40, "positions_from_the_learned_potential_A": [[2.62, 0.0, 7.26], [1.22, 1.54, 7.52], [4.03, 3.74, 7.52], [5.26, 0.0, 8.85], [2.63, 2.63, 8.89], [1.36, 3.93, 10.25], [3.9, 1.35, 10.25], [0.0, 2.63, 11.52], [2.63, 0.0, 11.55], [3.99, 3.99, 12.84], [1.28, 1.28, 12.84], [2.63, 2.63, 14.19], [0.0, 0.0, 14.19], [3.99, 1.28, 15.54], [1.28, 3.99, 15.54], [2.63, 0.0, 16.83], [0.0, 2.63, 16.83], [1.36, 1.36, 18.13], [3.91, 3.91, 18.13], [0.0, 0.0, 19.48], [2.63, 2.63, 19.48], [1.36, 3.91, 20.83], [3.91, 1.36, 20.83], [0.0, 2.63, 22.12], [2.63, 0.0, 22.12], [3.99, 3.99, 23.42], [1.28, 1.28, 23.42], [2.63, 2.63, 24.77], [0.0, 0.0, 24.77], [3.99, 1.28, 26.12], [1.28, 3.99, 26.12], [2.64, 5.26, 27.4], [0.01, 2.62, 27.44], [1.35, 1.32, 28.72], [3.93, 3.94, 28.72], [0.02, 5.25, 30.15], [2.65, 2.63, 30.01], [1.27, 3.68, 31.42], [3.94, 1.47, 31.37], [2.54, 5.26, 32.26], [1.0, 0.76, 53.22], [3.57, 3.67, 52.85], [2.28, 2.03, 52.34], [4.98, 4.85, 52.07], [0.92, 3.29, 51.65], [3.87, 1.22, 51.22], [1.32, 0.9, 50.69], [4.3, 4.16, 50.12], [0.16, 2.41, 49.81], [2.79, 0.1, 49.43], [1.66, 3.63, 49.12], [3.89, 1.73, 48.49], [1.16, 1.3, 48.18], [3.37, 4.69, 47.46], [2.31, 2.9, 47.25], [4.95, 0.6, 46.81], [0.72, 4.07, 46.6], [3.82, 2.19, 45.85], [1.24, 1.73, 45.66], [4.34, 5.11, 44.91], [0.11, 3.32, 44.69], [2.75, 1.03, 44.26], [1.7, 4.49, 44.05], [3.88, 2.65, 43.29], [1.16, 2.16, 43.1], [3.35, 0.32, 42.34], [2.3, 3.78, 42.13], [4.94, 1.49, 41.69], [0.71, 4.95, 41.48], [3.81, 3.08, 40.73], [1.23, 2.62, 40.54], [4.33, 0.74, 39.79], [0.1, 4.2, 39.57], [2.74, 1.91, 39.14], [1.68, 0.11, 38.93], [3.87, 3.52, 38.19], [1.15, 3.08, 37.9], [3.37, 1.19, 37.25], [2.27, 4.7, 36.98], [4.88, 2.4, 36.59], [0.71, 0.62, 36.33], [3.77, 3.94, 35.67], [1.22, 3.56, 35.18], [4.17, 1.58, 34.72], [0.07, 5.2, 34.42], [2.78, 2.8, 33.97], [1.54, 1.08, 33.64], [4.07, 4.17, 33.17]], "relaxed_positions_A": [[2.62, 0.0, 7.26], [1.22, 1.54, 7.52], [4.03, 3.74, 7.52], [5.26, 0.0, 8.85], [2.63, 2.63, 8.89], [1.36, 3.93, 10.25], [3.9, 1.35, 10.25], [0.0, 2.63, 11.52], [2.63, 0.0, 11.55], [3.99, 3.99, 12.84], [1.28, 1.28, 12.84], [2.63, 2.63, 14.19], [0.0, 0.0, 14.19], [3.99, 1.28, 15.54], [1.28, 3.99, 15.54], [2.63, 0.0, 16.83], [0.0, 2.63, 16.83], [1.36, 1.36, 18.13], [3.91, 3.91, 18.13], [0.0, 0.0, 19.48], [2.63, 2.63, 19.48], [1.36, 3.91, 20.83], [3.91, 1.36, 20.83], [0.0, 2.63, 22.12], [2.63, 0.0, 22.12], [3.99, 3.99, 23.42], [1.28, 1.28, 23.42], [2.63, 2.63, 24.77], [0.0, 0.0, 24.77], [3.99, 1.28, 26.12], [1.28, 3.99, 26.12], [2.63, 5.26, 27.4], [0.01, 2.62, 27.42], [1.35, 1.32, 28.71], [3.92, 3.93, 28.71], [0.01, 5.25, 30.15], [2.64, 2.63, 30.01], [1.25, 3.67, 31.43], [3.91, 1.44, 31.39], [2.39, 5.29, 32.31], [1.01, 0.78, 53.24], [3.58, 3.69, 52.87], [2.29, 2.05, 52.36], [4.99, 4.87, 52.09], [0.93, 3.31, 51.67], [3.88, 1.24, 51.23], [1.32, 0.93, 50.7], [4.31, 4.18, 50.14], [0.17, 2.43, 49.82], [2.8, 0.12, 49.44], [1.67, 3.66, 49.14], [3.9, 1.75, 48.51], [1.17, 1.33, 48.2], [3.37, 4.71, 47.48], [2.32, 2.92, 47.26], [4.96, 0.62, 46.83], [0.73, 4.09, 46.61], [3.83, 2.21, 45.86], [1.25, 1.75, 45.68], [4.35, 5.14, 44.92], [0.12, 3.34, 44.71], [2.76, 1.05, 44.28], [1.71, 4.51, 44.07], [3.89, 2.67, 43.31], [1.17, 2.18, 43.12], [3.36, 0.34, 42.36], [2.3, 3.81, 42.15], [4.95, 1.51, 41.71], [0.71, 4.98, 41.5], [3.82, 3.1, 40.75], [1.24, 2.64, 40.56], [4.34, 0.76, 39.81], [0.11, 4.22, 39.59], [2.75, 1.93, 39.16], [1.69, 0.14, 38.95], [3.89, 3.54, 38.21], [1.16, 3.1, 37.93], [3.37, 1.21, 37.26], [2.28, 4.72, 37.0], [4.9, 2.42, 36.6], [0.71, 0.63, 36.37], [3.78, 3.96, 35.7], [1.23, 3.59, 35.23], [4.2, 1.61, 34.74], [0.08, 5.22, 34.43], [2.81, 2.84, 34.0], [1.57, 1.12, 33.73], [4.07, 4.22, 33.2]], "largest_force_eV_per_A": 0.046}, "notes_on_the_results": {"known_limit": "Our DFT code often warns that a k-mesh, which is shifted off Γ, lacks the crystal's symmetry. For 107 bulk crystals with that warning, the HSE06 gaps were within 0.1 eV of VASP's. Its effect on the slabs is untested. ", "warnings": ["Cu₂ZnGeS₄'s bare levels, and so the dipole, are those of its partly filled plane, and may be far from a real surface's. So may the line-up, where the crystals hardly bond.", "HfZrO₄'s bare levels, and so the dipole, are those of its partly filled plane, and may be far from a real surface's. So may the line-up, where the crystals hardly bond."]}, "run_times": ["structure search with the learned potential PET-MAD and D3 (88 atoms): 212 s on 16 vCPUs (Intel Xeon).", "r²SCAN+rVV10 potentials and edges of a bulk crystal in our DFT code, 2 runs (8 to 12 atoms): 6 to 7 s each on 16 vCPUs (AMD EPYC).", "HSE06 band edges of a bulk crystal in our DFT code, 2 runs (8 to 12 atoms): 9 to 18 s each on 16 vCPUs (AMD EPYC).", "r²SCAN+rVV10 relaxation of a slab in our DFT code, 5 runs (40 to 88 atoms): 37 to 908 s each on 16 vCPUs (AMD EPYC, Intel Xeon).", "r²SCAN+rVV10 single point of a slab in our DFT code, 5 runs (40 to 88 atoms): 26 to 206 s each on 16 vCPUs (AMD EPYC, Intel Xeon)."]}